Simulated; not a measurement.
{"series": "Thermal ALD from Ni(dmap)2 and Al(CH3CH(CH2)CH3)3", "what_changes": "the film or its face", "about": "These values are gathered from the members' own records, and the series may have further members that aren't given here. A pair of members is compared in the methods that have both. The methods disagree on it if two put it in opposite orders, each by more than any stated margin, and it's otherwise too close to tell if one is within that margin. Signs are counted likewise. A percentage is null where the mean size is within the margin. Agreement between methods doesn't show that they're right.", "quantities": [{"quantity": "the lowest temperature at which the precursor by itself goes on depositing its metal, or a carbide, nitride, oxide or phosphide of it, in K", "methods_and_checks": ["Our own mean-field simulations of thermal ALD on one face of the film, every 25 °C from 50 to 650 °C, with rate constants from plane-wave DFT: rev-vdW-DF2's structures and vibrations, and each functional's single points. Doses are 10 Pa of the precursor for 2 s and 100 Pa of each co-reactant for 10 s. optB88-vdW is close kin to rev-vdW-DF2, and RPBE has no dispersion, which can give a molecule a false barrier to landing. The model has only the film's own surface and buries free carbon only where a quantity says so, so it can miss the decomposition that ends a real window. It assumes that by-products never return, so that an uphill cycle can run, that a dose of Si or B limits itself, and that just one layer of a compound film can react in a cycle, and mixes freely. It also assumes that H and a co-reactant's own species don't crowd the precursor's, though in DFT's layers they do. Many windows rest on that, so a note gives rev-vdW-DF2's value with shared crowding where it differs. Each cycle has its own list of steps, whose choice can change a carbon-bearing precursor's growth hundreds of times, and decide whether there is any. A full layer can jam, since a step's products need their whole size in it, which can give a false lack of growth. Growth can be very sensitive to those sizes: making one residue 7% smaller cut one cycle's a hundredfold, and giving fragments that differ only in H their own sizes, in place of one, moved some onsets by over 200 K, in several functionals alike. Growth counts as the film's where it's near its composition, the precursor doesn't go on depositing with its residues, and no one foreign solid stays favoured, with over one atom a nm² of its foreign elements on the face, through all the doses (in unlimited growth, the precursor's) of the last cycle, or of most of the last ones where they swing. One usually is after some dose, so a real film may be impure. Growth doesn't count as self-limited where a longer dose of the precursor, or of a co-reactant with Al or Zn, was found to raise the deposit steeply, to several layers. All four functionals put every checked deposition from a halide, a carbonyl or RuO4 too far uphill, by about half of its enthalpy's mean size, so a lack of growth, or etching, may be false even where they agree. This model missed our pass mark against published processes (70% of each outcome right, and temperatures within 50 K, better than guessing their median and 75% in order). So did an earlier version, whose cases guided its changes. It ran at its own doses, on flat faces, and is fitted to no case, but wasn't built blind to any. Growth counted, self-limited or not, at any temperature that the paper tried, unless one foreign solid stayed favoured. The figures are rev-vdW-DF2's. Its new cases are too few for a pass. Of 6 processes that grew the metal, it grew it in 3, but all of those are just old cases with one more dose. In 6 that grew an oxide or a nitride, it grew no metal, but nothing else either. For 7 precursors, its temperatures of decomposition were a mean 219 K from the published ones (42% of the absolute temperature; +162 K with its sign), or 120 K (23%; +40 K) if their carbon can become graphite, against 85 K for guessing their median. Many of the published ones are only upper bounds, and one is disputed. On the old cases, which are no test of the changes, it grew the metal in 19 of the 24 that did (RPBE in 4, and rev-vdW-DF2 in 2 if every adsorbate crowds every other), and wrongly in 3 of the 11 that didn't. It was off by 78 K (16%; +58 K) in 18 lowest reported temperatures of growth, against 47 K for guessing, and by 267 K (50%; +255 K) in 8 of decomposition, or 126 K (24%; +37 K) with graphite, against 86 K. Temperatures outside 50 to 650 °C count as those ends, and without graphite 9 of the 15 precursors didn't decompose below 650 °C. Most of the processes that grew the metal burn the ligands of Ru, Rh or Ir, and none confirms the model's growth from a chloride, or of a silicide or an aluminide. The model also missed our pass mark on published processes for Co, Cu, Ni, Pt, W and four nitrides, with no silicide or aluminide among them. They were listed beforehand, but the model was then changed after runs on closely related cycles, and a few weren't calculated. In rev-vdW-DF2 it grew the metal in 13 of 15 that did (7 if every adsorbate crowds every other, and 4 in RPBE), though two of those were only a Cu precursor's own decomposition. The count stayed at 13 until more of nitrogen's steps were added, which made it 14, but that came after these results had been seen, so the gain is no test. It grew the metal in just 2 of 12 more that had been set aside as poorer tests. It grew a conducting nitride in 2 of 10 that did, and only from 450 °C. Of 28 that gave an oxide, another nitride or nothing, it wrongly grew the conductor in 11 (4 with that crowding), and nothing in 14. With O₂ or O₃ as the only co-reactant, all 12 processes of Co, Cu, Ni and W really gave oxides, but it gave the metal in 7. It was off by a mean 122 K (23% of the absolute temperature; +89 K with its sign) in 11 lowest reported temperatures of growth, most of all on the nitrides, against 79 K for guessing their median. In 11 temperatures of decomposition, many only bounds and none on Cu or Ni, it was off by 264 K (51%; +264 K), or 135 K (26%; +84 K) with graphite, against 66 K. Those figures count as 650 °C the 2 that didn't grow below that, and the 7 that didn't decompose (1 with graphite)."], "members": [{"member": "NiAl(100)", "note": "Perhaps lower in rev-vdW-DF2, r²SCAN+rVV10 and optB88-vdW. With shared crowding, 373 K. Any metal from the precursor by itself grows at this compound face's rates, though it would soon cover the face, so such growth may be false. As the precursor lands, a ligand already lets go of much of its hold on the metal, so its binding includes that, and its first barriers aren't those of the whole molecule. Whether a search finds such a form is partly chance, and can make similar precursors' binding differ by over 2 eV. The precursor's carbon has no sink in the model's main runs, so any that stays shuts the face, and limits the growth by assumption. A lack of deposition by the precursor alone, or a window's upper end, is therefore no sign that it's stable. In the other limit, if its carbon can also become graphite with no barrier, which may be too easy, the precursor alone first goes on depositing at 50 °C in rev-vdW-DF2. Only bare C atoms and chains become graphite, so any other fragments can jam the face, and delay that by over 100 K. Near or below the simulated amounts of O*, DFT's layers rebuild the face or react, so their saturation is unsure, and a real face may go on reacting.", "rev-vdW-DF2": 323.0, "r²SCAN+rVV10": 323.0, "optB88-vdW": 323.0, "RPBE": 398.0}, {"member": "NiAl(110)", "note": "No temperature can be given in RPBE. With shared crowding, 398 K. Any metal from the precursor by itself grows at this compound face's rates, though it would soon cover the face, so such growth may be false. The precursor's carbon has no sink in the model's main runs, so any that stays shuts the face, and limits the growth by assumption. A lack of deposition by the precursor alone, or a window's upper end, is therefore no sign that it's stable. In the other limit, if its carbon can also become graphite with no barrier, which may be too easy, the precursor alone first goes on depositing at 75 °C in rev-vdW-DF2. Only bare C atoms and chains become graphite, so any other fragments can jam the face, and delay that by over 100 K.", "rev-vdW-DF2": 348.0, "optB88-vdW": 398.0}, {"member": "Ni₂Al₃(10-11)", "note": "Any metal from the precursor by itself grows at this compound face's rates, though it would soon cover the face, so such growth may be false. As the precursor lands, a ligand already lets go of much of its hold on the metal, so its binding includes that, and its first barriers aren't those of the whole molecule. Whether a search finds such a form is partly chance, and can make similar precursors' binding differ by over 2 eV. The precursor's carbon has no sink in the model's main runs, so any that stays shuts the face, and limits the growth by assumption. A lack of deposition by the precursor alone, or a window's upper end, is therefore no sign that it's stable. In the other limit, if its carbon can also become graphite with no barrier, which may be too easy, the precursor alone first goes on depositing at 225 °C in rev-vdW-DF2. Only bare C atoms and chains become graphite, so any other fragments can jam the face, and delay that by over 100 K. Near or below the simulated amounts of O*, DFT's layers rebuild the face or react, so their saturation is unsure, and a real face may go on reacting.", "rev-vdW-DF2": 523.0, "r²SCAN+rVV10": 798.0, "optB88-vdW": 673.0, "RPBE": 473.0}]}, {"quantity": "the lowest temperature at which one dose of the precursor by itself leaves a C atom a nm² in broken ligands, in K", "methods_and_checks": ["Our own mean-field simulations of thermal ALD on one face of the film, every 25 °C from 50 to 650 °C, with rate constants from plane-wave DFT: rev-vdW-DF2's structures and vibrations, and each functional's single points. Doses are 10 Pa of the precursor for 2 s and 100 Pa of each co-reactant for 10 s. optB88-vdW is close kin to rev-vdW-DF2, and RPBE has no dispersion, which can give a molecule a false barrier to landing. The model has only the film's own surface and buries free carbon only where a quantity says so, so it can miss the decomposition that ends a real window. It assumes that by-products never return, so that an uphill cycle can run, that a dose of Si or B limits itself, and that just one layer of a compound film can react in a cycle, and mixes freely. It also assumes that H and a co-reactant's own species don't crowd the precursor's, though in DFT's layers they do. Many windows rest on that, so a note gives rev-vdW-DF2's value with shared crowding where it differs. Each cycle has its own list of steps, whose choice can change a carbon-bearing precursor's growth hundreds of times, and decide whether there is any. A full layer can jam, since a step's products need their whole size in it, which can give a false lack of growth. Growth can be very sensitive to those sizes: making one residue 7% smaller cut one cycle's a hundredfold, and giving fragments that differ only in H their own sizes, in place of one, moved some onsets by over 200 K, in several functionals alike. Growth counts as the film's where it's near its composition, the precursor doesn't go on depositing with its residues, and no one foreign solid stays favoured, with over one atom a nm² of its foreign elements on the face, through all the doses (in unlimited growth, the precursor's) of the last cycle, or of most of the last ones where they swing. One usually is after some dose, so a real film may be impure. Growth doesn't count as self-limited where a longer dose of the precursor, or of a co-reactant with Al or Zn, was found to raise the deposit steeply, to several layers. All four functionals put every checked deposition from a halide, a carbonyl or RuO4 too far uphill, by about half of its enthalpy's mean size, so a lack of growth, or etching, may be false even where they agree. This model missed our pass mark against published processes (70% of each outcome right, and temperatures within 50 K, better than guessing their median and 75% in order). So did an earlier version, whose cases guided its changes. It ran at its own doses, on flat faces, and is fitted to no case, but wasn't built blind to any. Growth counted, self-limited or not, at any temperature that the paper tried, unless one foreign solid stayed favoured. The figures are rev-vdW-DF2's. Its new cases are too few for a pass. Of 6 processes that grew the metal, it grew it in 3, but all of those are just old cases with one more dose. In 6 that grew an oxide or a nitride, it grew no metal, but nothing else either. For 7 precursors, its temperatures of decomposition were a mean 219 K from the published ones (42% of the absolute temperature; +162 K with its sign), or 120 K (23%; +40 K) if their carbon can become graphite, against 85 K for guessing their median. Many of the published ones are only upper bounds, and one is disputed. On the old cases, which are no test of the changes, it grew the metal in 19 of the 24 that did (RPBE in 4, and rev-vdW-DF2 in 2 if every adsorbate crowds every other), and wrongly in 3 of the 11 that didn't. It was off by 78 K (16%; +58 K) in 18 lowest reported temperatures of growth, against 47 K for guessing, and by 267 K (50%; +255 K) in 8 of decomposition, or 126 K (24%; +37 K) with graphite, against 86 K. Temperatures outside 50 to 650 °C count as those ends, and without graphite 9 of the 15 precursors didn't decompose below 650 °C. Most of the processes that grew the metal burn the ligands of Ru, Rh or Ir, and none confirms the model's growth from a chloride, or of a silicide or an aluminide. The model also missed our pass mark on published processes for Co, Cu, Ni, Pt, W and four nitrides, with no silicide or aluminide among them. They were listed beforehand, but the model was then changed after runs on closely related cycles, and a few weren't calculated. In rev-vdW-DF2 it grew the metal in 13 of 15 that did (7 if every adsorbate crowds every other, and 4 in RPBE), though two of those were only a Cu precursor's own decomposition. The count stayed at 13 until more of nitrogen's steps were added, which made it 14, but that came after these results had been seen, so the gain is no test. It grew the metal in just 2 of 12 more that had been set aside as poorer tests. It grew a conducting nitride in 2 of 10 that did, and only from 450 °C. Of 28 that gave an oxide, another nitride or nothing, it wrongly grew the conductor in 11 (4 with that crowding), and nothing in 14. With O₂ or O₃ as the only co-reactant, all 12 processes of Co, Cu, Ni and W really gave oxides, but it gave the metal in 7. It was off by a mean 122 K (23% of the absolute temperature; +89 K with its sign) in 11 lowest reported temperatures of growth, most of all on the nitrides, against 79 K for guessing their median. In 11 temperatures of decomposition, many only bounds and none on Cu or Ni, it was off by 264 K (51%; +264 K), or 135 K (26%; +84 K) with graphite, against 66 K. Those figures count as 650 °C the 2 that didn't grow below that, and the 7 that didn't decompose (1 with graphite)."], "members": [{"member": "NiAl(100)", "note": "Perhaps lower in optB88-vdW. With shared crowding, 373 K. Any metal from the precursor by itself grows at this compound face's rates, though it would soon cover the face, so such growth may be false. As the precursor lands, a ligand already lets go of much of its hold on the metal, so its binding includes that, and its first barriers aren't those of the whole molecule. Whether a search finds such a form is partly chance, and can make similar precursors' binding differ by over 2 eV. The precursor's carbon has no sink in the model's main runs, so any that stays shuts the face, and limits the growth by assumption. A lack of deposition by the precursor alone, or a window's upper end, is therefore no sign that it's stable. In the other limit, if its carbon can also become graphite with no barrier, which may be too easy, the precursor alone first goes on depositing at 50 °C in rev-vdW-DF2. Only bare C atoms and chains become graphite, so any other fragments can jam the face, and delay that by over 100 K. Near or below the simulated amounts of O*, DFT's layers rebuild the face or react, so their saturation is unsure, and a real face may go on reacting.", "rev-vdW-DF2": 398.0, "r²SCAN+rVV10": 423.0, "optB88-vdW": 323.0, "RPBE": 423.0}, {"member": "NiAl(110)", "note": "None up to 923 K in RPBE. With shared crowding, 423 K. Any metal from the precursor by itself grows at this compound face's rates, though it would soon cover the face, so such growth may be false. The precursor's carbon has no sink in the model's main runs, so any that stays shuts the face, and limits the growth by assumption. A lack of deposition by the precursor alone, or a window's upper end, is therefore no sign that it's stable. In the other limit, if its carbon can also become graphite with no barrier, which may be too easy, the precursor alone first goes on depositing at 75 °C in rev-vdW-DF2. Only bare C atoms and chains become graphite, so any other fragments can jam the face, and delay that by over 100 K.", "rev-vdW-DF2": 398.0, "r²SCAN+rVV10": 398.0}, {"member": "Ni₂Al₃(10-11)", "note": "None up to 923 K in RPBE. Any metal from the precursor by itself grows at this compound face's rates, though it would soon cover the face, so such growth may be false. As the precursor lands, a ligand already lets go of much of its hold on the metal, so its binding includes that, and its first barriers aren't those of the whole molecule. Whether a search finds such a form is partly chance, and can make similar precursors' binding differ by over 2 eV. The precursor's carbon has no sink in the model's main runs, so any that stays shuts the face, and limits the growth by assumption. A lack of deposition by the precursor alone, or a window's upper end, is therefore no sign that it's stable. In the other limit, if its carbon can also become graphite with no barrier, which may be too easy, the precursor alone first goes on depositing at 225 °C in rev-vdW-DF2. Only bare C atoms and chains become graphite, so any other fragments can jam the face, and delay that by over 100 K. Near or below the simulated amounts of O*, DFT's layers rebuild the face or react, so their saturation is unsure, and a real face may go on reacting.", "rev-vdW-DF2": 473.0, "r²SCAN+rVV10": 473.0, "optB88-vdW": 473.0}]}, {"quantity": "the lowest temperature at which the precursor by itself goes on depositing if its carbon can also become graphite with no barrier, in K", "methods_and_checks": ["Our own mean-field simulations of thermal ALD on one face of the film, every 25 °C from 50 to 650 °C, with rate constants from plane-wave DFT: rev-vdW-DF2's structures and vibrations, and each functional's single points. Doses are 10 Pa of the precursor for 2 s and 100 Pa of each co-reactant for 10 s. optB88-vdW is close kin to rev-vdW-DF2, and RPBE has no dispersion, which can give a molecule a false barrier to landing. The model has only the film's own surface and buries free carbon only where a quantity says so, so it can miss the decomposition that ends a real window. It assumes that by-products never return, so that an uphill cycle can run, that a dose of Si or B limits itself, and that just one layer of a compound film can react in a cycle, and mixes freely. It also assumes that H and a co-reactant's own species don't crowd the precursor's, though in DFT's layers they do. Many windows rest on that, so a note gives rev-vdW-DF2's value with shared crowding where it differs. Each cycle has its own list of steps, whose choice can change a carbon-bearing precursor's growth hundreds of times, and decide whether there is any. A full layer can jam, since a step's products need their whole size in it, which can give a false lack of growth. Growth can be very sensitive to those sizes: making one residue 7% smaller cut one cycle's a hundredfold, and giving fragments that differ only in H their own sizes, in place of one, moved some onsets by over 200 K, in several functionals alike. Growth counts as the film's where it's near its composition, the precursor doesn't go on depositing with its residues, and no one foreign solid stays favoured, with over one atom a nm² of its foreign elements on the face, through all the doses (in unlimited growth, the precursor's) of the last cycle, or of most of the last ones where they swing. One usually is after some dose, so a real film may be impure. Growth doesn't count as self-limited where a longer dose of the precursor, or of a co-reactant with Al or Zn, was found to raise the deposit steeply, to several layers. All four functionals put every checked deposition from a halide, a carbonyl or RuO4 too far uphill, by about half of its enthalpy's mean size, so a lack of growth, or etching, may be false even where they agree. This model missed our pass mark against published processes (70% of each outcome right, and temperatures within 50 K, better than guessing their median and 75% in order). So did an earlier version, whose cases guided its changes. It ran at its own doses, on flat faces, and is fitted to no case, but wasn't built blind to any. Growth counted, self-limited or not, at any temperature that the paper tried, unless one foreign solid stayed favoured. The figures are rev-vdW-DF2's. Its new cases are too few for a pass. Of 6 processes that grew the metal, it grew it in 3, but all of those are just old cases with one more dose. In 6 that grew an oxide or a nitride, it grew no metal, but nothing else either. For 7 precursors, its temperatures of decomposition were a mean 219 K from the published ones (42% of the absolute temperature; +162 K with its sign), or 120 K (23%; +40 K) if their carbon can become graphite, against 85 K for guessing their median. Many of the published ones are only upper bounds, and one is disputed. On the old cases, which are no test of the changes, it grew the metal in 19 of the 24 that did (RPBE in 4, and rev-vdW-DF2 in 2 if every adsorbate crowds every other), and wrongly in 3 of the 11 that didn't. It was off by 78 K (16%; +58 K) in 18 lowest reported temperatures of growth, against 47 K for guessing, and by 267 K (50%; +255 K) in 8 of decomposition, or 126 K (24%; +37 K) with graphite, against 86 K. Temperatures outside 50 to 650 °C count as those ends, and without graphite 9 of the 15 precursors didn't decompose below 650 °C. Most of the processes that grew the metal burn the ligands of Ru, Rh or Ir, and none confirms the model's growth from a chloride, or of a silicide or an aluminide. The model also missed our pass mark on published processes for Co, Cu, Ni, Pt, W and four nitrides, with no silicide or aluminide among them. They were listed beforehand, but the model was then changed after runs on closely related cycles, and a few weren't calculated. In rev-vdW-DF2 it grew the metal in 13 of 15 that did (7 if every adsorbate crowds every other, and 4 in RPBE), though two of those were only a Cu precursor's own decomposition. The count stayed at 13 until more of nitrogen's steps were added, which made it 14, but that came after these results had been seen, so the gain is no test. It grew the metal in just 2 of 12 more that had been set aside as poorer tests. It grew a conducting nitride in 2 of 10 that did, and only from 450 °C. Of 28 that gave an oxide, another nitride or nothing, it wrongly grew the conductor in 11 (4 with that crowding), and nothing in 14. With O₂ or O₃ as the only co-reactant, all 12 processes of Co, Cu, Ni and W really gave oxides, but it gave the metal in 7. It was off by a mean 122 K (23% of the absolute temperature; +89 K with its sign) in 11 lowest reported temperatures of growth, most of all on the nitrides, against 79 K for guessing their median. In 11 temperatures of decomposition, many only bounds and none on Cu or Ni, it was off by 264 K (51%; +264 K), or 135 K (26%; +84 K) with graphite, against 66 K. Those figures count as 650 °C the 2 that didn't grow below that, and the 7 that didn't decompose (1 with graphite)."], "members": [{"member": "NiAl(100)", "note": "Perhaps lower in rev-vdW-DF2, r²SCAN+rVV10 and optB88-vdW. With shared crowding, 373 K. Any metal from the precursor by itself grows at this compound face's rates, though it would soon cover the face, so such growth may be false. As the precursor lands, a ligand already lets go of much of its hold on the metal, so its binding includes that, and its first barriers aren't those of the whole molecule. Whether a search finds such a form is partly chance, and can make similar precursors' binding differ by over 2 eV. The precursor's carbon has no sink in the model's main runs, so any that stays shuts the face, and limits the growth by assumption. A lack of deposition by the precursor alone, or a window's upper end, is therefore no sign that it's stable. In the other limit, if its carbon can also become graphite with no barrier, which may be too easy, the precursor alone first goes on depositing at 50 °C in rev-vdW-DF2. Only bare C atoms and chains become graphite, so any other fragments can jam the face, and delay that by over 100 K. Near or below the simulated amounts of O*, DFT's layers rebuild the face or react, so their saturation is unsure, and a real face may go on reacting.", "rev-vdW-DF2": 323.0, "r²SCAN+rVV10": 323.0, "optB88-vdW": 323.0, "RPBE": 398.0}, {"member": "NiAl(110)", "note": "No temperature can be given in RPBE. With shared crowding, 398 K. Any metal from the precursor by itself grows at this compound face's rates, though it would soon cover the face, so such growth may be false. The precursor's carbon has no sink in the model's main runs, so any that stays shuts the face, and limits the growth by assumption. A lack of deposition by the precursor alone, or a window's upper end, is therefore no sign that it's stable. In the other limit, if its carbon can also become graphite with no barrier, which may be too easy, the precursor alone first goes on depositing at 75 °C in rev-vdW-DF2. Only bare C atoms and chains become graphite, so any other fragments can jam the face, and delay that by over 100 K.", "rev-vdW-DF2": 348.0, "optB88-vdW": 398.0}, {"member": "Ni₂Al₃(10-11)", "note": "With shared crowding, 523 K. Any metal from the precursor by itself grows at this compound face's rates, though it would soon cover the face, so such growth may be false. As the precursor lands, a ligand already lets go of much of its hold on the metal, so its binding includes that, and its first barriers aren't those of the whole molecule. Whether a search finds such a form is partly chance, and can make similar precursors' binding differ by over 2 eV. The precursor's carbon has no sink in the model's main runs, so any that stays shuts the face, and limits the growth by assumption. A lack of deposition by the precursor alone, or a window's upper end, is therefore no sign that it's stable. In the other limit, if its carbon can also become graphite with no barrier, which may be too easy, the precursor alone first goes on depositing at 225 °C in rev-vdW-DF2. Only bare C atoms and chains become graphite, so any other fragments can jam the face, and delay that by over 100 K. Near or below the simulated amounts of O*, DFT's layers rebuild the face or react, so their saturation is unsure, and a real face may go on reacting.", "rev-vdW-DF2": 498.0, "r²SCAN+rVV10": 523.0, "optB88-vdW": 498.0, "RPBE": 473.0}]}, {"quantity": "the width of the film's window of self-limited growth up to 400 °C, in K (25 for each temperature in it)", "methods_and_checks": ["Our own mean-field simulations of thermal ALD on one face of the film, every 25 °C from 50 to 650 °C, with rate constants from plane-wave DFT: rev-vdW-DF2's structures and vibrations, and each functional's single points. Doses are 10 Pa of the precursor for 2 s and 100 Pa of each co-reactant for 10 s. optB88-vdW is close kin to rev-vdW-DF2, and RPBE has no dispersion, which can give a molecule a false barrier to landing. The model has only the film's own surface and buries free carbon only where a quantity says so, so it can miss the decomposition that ends a real window. It assumes that by-products never return, so that an uphill cycle can run, that a dose of Si or B limits itself, and that just one layer of a compound film can react in a cycle, and mixes freely. It also assumes that H and a co-reactant's own species don't crowd the precursor's, though in DFT's layers they do. Many windows rest on that, so a note gives rev-vdW-DF2's value with shared crowding where it differs. Each cycle has its own list of steps, whose choice can change a carbon-bearing precursor's growth hundreds of times, and decide whether there is any. A full layer can jam, since a step's products need their whole size in it, which can give a false lack of growth. Growth can be very sensitive to those sizes: making one residue 7% smaller cut one cycle's a hundredfold, and giving fragments that differ only in H their own sizes, in place of one, moved some onsets by over 200 K, in several functionals alike. Growth counts as the film's where it's near its composition, the precursor doesn't go on depositing with its residues, and no one foreign solid stays favoured, with over one atom a nm² of its foreign elements on the face, through all the doses (in unlimited growth, the precursor's) of the last cycle, or of most of the last ones where they swing. One usually is after some dose, so a real film may be impure. Growth doesn't count as self-limited where a longer dose of the precursor, or of a co-reactant with Al or Zn, was found to raise the deposit steeply, to several layers. All four functionals put every checked deposition from a halide, a carbonyl or RuO4 too far uphill, by about half of its enthalpy's mean size, so a lack of growth, or etching, may be false even where they agree. This model missed our pass mark against published processes (70% of each outcome right, and temperatures within 50 K, better than guessing their median and 75% in order). So did an earlier version, whose cases guided its changes. It ran at its own doses, on flat faces, and is fitted to no case, but wasn't built blind to any. Growth counted, self-limited or not, at any temperature that the paper tried, unless one foreign solid stayed favoured. The figures are rev-vdW-DF2's. Its new cases are too few for a pass. Of 6 processes that grew the metal, it grew it in 3, but all of those are just old cases with one more dose. In 6 that grew an oxide or a nitride, it grew no metal, but nothing else either. For 7 precursors, its temperatures of decomposition were a mean 219 K from the published ones (42% of the absolute temperature; +162 K with its sign), or 120 K (23%; +40 K) if their carbon can become graphite, against 85 K for guessing their median. Many of the published ones are only upper bounds, and one is disputed. On the old cases, which are no test of the changes, it grew the metal in 19 of the 24 that did (RPBE in 4, and rev-vdW-DF2 in 2 if every adsorbate crowds every other), and wrongly in 3 of the 11 that didn't. It was off by 78 K (16%; +58 K) in 18 lowest reported temperatures of growth, against 47 K for guessing, and by 267 K (50%; +255 K) in 8 of decomposition, or 126 K (24%; +37 K) with graphite, against 86 K. Temperatures outside 50 to 650 °C count as those ends, and without graphite 9 of the 15 precursors didn't decompose below 650 °C. Most of the processes that grew the metal burn the ligands of Ru, Rh or Ir, and none confirms the model's growth from a chloride, or of a silicide or an aluminide. The model also missed our pass mark on published processes for Co, Cu, Ni, Pt, W and four nitrides, with no silicide or aluminide among them. They were listed beforehand, but the model was then changed after runs on closely related cycles, and a few weren't calculated. In rev-vdW-DF2 it grew the metal in 13 of 15 that did (7 if every adsorbate crowds every other, and 4 in RPBE), though two of those were only a Cu precursor's own decomposition. The count stayed at 13 until more of nitrogen's steps were added, which made it 14, but that came after these results had been seen, so the gain is no test. It grew the metal in just 2 of 12 more that had been set aside as poorer tests. It grew a conducting nitride in 2 of 10 that did, and only from 450 °C. Of 28 that gave an oxide, another nitride or nothing, it wrongly grew the conductor in 11 (4 with that crowding), and nothing in 14. With O₂ or O₃ as the only co-reactant, all 12 processes of Co, Cu, Ni and W really gave oxides, but it gave the metal in 7. It was off by a mean 122 K (23% of the absolute temperature; +89 K with its sign) in 11 lowest reported temperatures of growth, most of all on the nitrides, against 79 K for guessing their median. In 11 temperatures of decomposition, many only bounds and none on Cu or Ni, it was off by 264 K (51%; +264 K), or 135 K (26%; +84 K) with graphite, against 66 K. Those figures count as 650 °C the 2 that didn't grow below that, and the 7 that didn't decompose (1 with graphite)."], "members": [{"member": "NiAl(100)", "note": "Any metal from the precursor by itself grows at this compound face's rates, though it would soon cover the face, so such growth may be false. As the precursor lands, a ligand already lets go of much of its hold on the metal, so its binding includes that, and its first barriers aren't those of the whole molecule. Whether a search finds such a form is partly chance, and can make similar precursors' binding differ by over 2 eV. The precursor's carbon has no sink in the model's main runs, so any that stays shuts the face, and limits the growth by assumption. A lack of deposition by the precursor alone, or a window's upper end, is therefore no sign that it's stable. In the other limit, if its carbon can also become graphite with no barrier, which may be too easy, the precursor alone first goes on depositing at 50 °C in rev-vdW-DF2. Only bare C atoms and chains become graphite, so any other fragments can jam the face, and delay that by over 100 K. At 75 to 100 °C in r²SCAN+rVV10 the cycles don't settle, but swing, and their mean is given. Such swings need the model's uniform layer, and may not be real. In rev-vdW-DF2 at 150 to 325 and 375 °C a dose converts or removes nearly all of the main solid in the one layer within reach, so with a deeper reach it might go on. Near or below the simulated amounts of O*, DFT's layers rebuild the face or react, so their saturation is unsure, and a real face may go on reacting.", "rev-vdW-DF2": 0.0, "r²SCAN+rVV10": 0.0, "optB88-vdW": 0.0, "RPBE": 0.0}, {"member": "NiAl(110)", "note": "Any metal from the precursor by itself grows at this compound face's rates, though it would soon cover the face, so such growth may be false. The precursor's carbon has no sink in the model's main runs, so any that stays shuts the face, and limits the growth by assumption. A lack of deposition by the precursor alone, or a window's upper end, is therefore no sign that it's stable. In the other limit, if its carbon can also become graphite with no barrier, which may be too easy, the precursor alone first goes on depositing at 75 °C in rev-vdW-DF2. Only bare C atoms and chains become graphite, so any other fragments can jam the face, and delay that by over 100 K. Growth counts as self-limited at 275 °C in rev-vdW-DF2, though it's unlimited at a lower temperature. Only thresholds tell the two apart, so it may still rise in step with the dose. At 75 °C in rev-vdW-DF2; 75 °C in optB88-vdW the cycles don't settle, but swing, and their mean is given. Such swings need the model's uniform layer, and may not be real.", "rev-vdW-DF2": 0.0, "r²SCAN+rVV10": 0.0, "optB88-vdW": 0.0, "RPBE": 0.0}, {"member": "Ni₂Al₃(10-11)", "note": "Any metal from the precursor by itself grows at this compound face's rates, though it would soon cover the face, so such growth may be false. As the precursor lands, a ligand already lets go of much of its hold on the metal, so its binding includes that, and its first barriers aren't those of the whole molecule. Whether a search finds such a form is partly chance, and can make similar precursors' binding differ by over 2 eV. The precursor's carbon has no sink in the model's main runs, so any that stays shuts the face, and limits the growth by assumption. A lack of deposition by the precursor alone, or a window's upper end, is therefore no sign that it's stable. In the other limit, if its carbon can also become graphite with no barrier, which may be too easy, the precursor alone first goes on depositing at 225 °C in rev-vdW-DF2. Only bare C atoms and chains become graphite, so any other fragments can jam the face, and delay that by over 100 K. Growth counts as self-limited at 550 °C in RPBE, though it's unlimited at a lower temperature. Only thresholds tell the two apart, so it may still rise in step with the dose. At 200 °C in rev-vdW-DF2, where no growth is given, Ni starts to deposit within 200 more cycles, though perhaps not as the pure film. A functional was run so long at one temperature at most, so growth may start late at others too. At 225 to 250 °C in rev-vdW-DF2; 225 to 250 and 400 °C in optB88-vdW the cycles don't settle, but swing, and their mean is given. Such swings need the model's uniform layer, and may not be real. In rev-vdW-DF2 at 225 to 275 and 325 to 400 °C a dose converts or removes nearly all of the main solid in the one layer within reach, so with a deeper reach it might go on. Near or below the simulated amounts of O*, DFT's layers rebuild the face or react, so their saturation is unsure, and a real face may go on reacting.", "rev-vdW-DF2": 0.0, "r²SCAN+rVV10": 0.0, "optB88-vdW": 0.0, "RPBE": 0.0}], "agreement": {"margin": 25.0, "all methods but RPBE": {"on_each_member's_sign": {"agree": 0, "disagree": 0, "too_close_to_tell": 3}, "on_each_pair's_order": {"agree": 0, "disagree": 0, "too_close_to_tell": 3}}, "all methods": {"on_each_member's_sign": {"agree": 0, "disagree": 0, "too_close_to_tell": 3}, "on_each_pair's_order": {"agree": 0, "disagree": 0, "too_close_to_tell": 3}}, "r²SCAN+rVV10 against rev-vdW-DF2": {"on_each_member's_sign": {"agree": 0, "disagree": 0, "too_close_to_tell": 3}, "on_each_pair's_order": {"agree": 0, "disagree": 0, "too_close_to_tell": 3}, "mean_difference": 0.0, "mean_absolute_difference_as_percent_of_the_mean_size": null, "mean_absolute_difference_in_changes_between_members_as_percent_of_their_mean_size": null}, "optB88-vdW against rev-vdW-DF2": {"on_each_member's_sign": {"agree": 0, "disagree": 0, "too_close_to_tell": 3}, "on_each_pair's_order": {"agree": 0, "disagree": 0, "too_close_to_tell": 3}, "mean_difference": 0.0, "mean_absolute_difference_as_percent_of_the_mean_size": null, "mean_absolute_difference_in_changes_between_members_as_percent_of_their_mean_size": null}, "RPBE against rev-vdW-DF2": {"on_each_member's_sign": {"agree": 0, "disagree": 0, "too_close_to_tell": 3}, "on_each_pair's_order": {"agree": 0, "disagree": 0, "too_close_to_tell": 3}, "mean_difference": 0.0, "mean_absolute_difference_as_percent_of_the_mean_size": null, "mean_absolute_difference_in_changes_between_members_as_percent_of_their_mean_size": null}}}]}